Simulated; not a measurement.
{"series": "Core-level shifts of the host's atoms around an interstitial guest next to an interstitial O in β-Si₃N₄", "what_changes": "the guest and the charge, and with them at times the shape or the kind of site", "about": "These values are gathered from the members' own records, and the series may have further members that aren't given here. A pair of members is compared in the methods that have both. The methods disagree on it if two put it in opposite orders, each by more than any stated margin, and it's otherwise too close to tell if one is within that margin. Signs are counted likewise. A percentage is null where the mean size is within the margin. Agreement between methods doesn't show that they're right.", "quantities": [{"quantity": "the N 1s shift of any N that is bonded to H, or else of the defect's own N, or else of the one whose bonds it changes most, or if our count of bonds finds none, of the one within 5.5 Å that has the largest initial-state shift, against its own site in the perfect crystal (or, if it's on none, the mean of the sites), in eV", "methods_and_checks": ["Each is a ΔSCF shift in VASP, with a whole core hole, on r²SCAN's structure in a cell of 168 sites, and is positive for a higher binding energy. A small v is a vacancy. This method missed its lab check: r²SCAN's shifts of hosts' atoms were a mean 56% off those measured for the same bonds at surfaces, at interfaces and in films, mostly too large at charged defects and too small at neutral ones, and its shifts of guests were 89% off. That of Si–H in silicon had the wrong sign, and no metal's line was checked."], "members": [{"member": "O_i–O_i(-2)", "note": "The N is part of the defect itself, on no site of N's own or sharing one, and has 1 N at 1.45 Å and 2 Si at 1.67 to 1.90 Å. The empty site of N is of kind 1 of 2, which has 3 Si at 1.73 to 1.74 Å in the perfect crystal.", "r²SCAN": -1.33, "HSE06": -1.32, "PBEsol": -1.23}, {"member": "O_i–O_i(0)", "note": "The N is part of the defect itself, on no site of N's own or sharing one, and has 1 N at 1.25 Å and 1 Si at 1.72 Å. The site of N that holds O is of kind 1 of 2, which has 3 Si at 1.73 to 1.74 Å in the perfect crystal. With the hole the lowest empty level lies only 0.02 eV in r²SCAN and 0.02 eV in PBEsol above the highest filled one, at this k-point, and the far atoms feel only part of the charge that they do of a hole in the perfect crystal (58% in r²SCAN and 52% in PBEsol). So some charge may have fallen towards that hole, or another final state may lie close by, and this shift is less sure.", "r²SCAN": 1.22, "HSE06": 1.78, "PBEsol": 1.0}], "agreement": {"margin": 0.1, "all methods": {"on_each_member's_sign": {"agree": 2, "disagree": 0}, "on_each_pair's_order": {"agree": 1, "disagree": 0}}, "HSE06 against r²SCAN": {"on_each_member's_sign": {"agree": 2, "disagree": 0}, "on_each_pair's_order": {"agree": 1, "disagree": 0}, "mean_difference": 0.285, "mean_absolute_difference_as_percent_of_the_mean_size": 22.4, "mean_absolute_difference_in_changes_between_members_as_percent_of_their_mean_size": 21.6}, "PBEsol against r²SCAN": {"on_each_member's_sign": {"agree": 2, "disagree": 0}, "on_each_pair's_order": {"agree": 1, "disagree": 0}, "mean_difference": -0.06, "mean_absolute_difference_as_percent_of_the_mean_size": 12.5, "mean_absolute_difference_in_changes_between_members_as_percent_of_their_mean_size": 12.5}}}]}